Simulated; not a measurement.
{"property": "how strain changes a point defect's energies", "host": "polar orthorhombic HfO2", "formula": "HfO2", "defect": "F on a site of O paired with an interstitial H", "symbol": "F_O–H_i", "method": "Plane-wave PAW DFT, in a supercell of 144 sites with one k-point away from Γ, Gaussian smearing of 0.01 eV and no symmetry, at 0 K and without vibrations, dispersion or spin–orbit coupling. Each charge starts from its own lowest site, structure and spin, which a search of many sites, rebonded shapes and random moves had found in r²SCAN and HSE06, without strain and with an older build. HSE06 relaxed the atoms to 0.005 eV/Å without strain, and to 0.01 at each strain of the series. DD-r²SCAN and r²SCAN each moved the atoms again, without strain. Each method has its own lattice and elastic constants, and its cutoff's middle is 510 eV in HSE06, 570 eV in DD-r²SCAN and 570 eV in r²SCAN. DD-r²SCAN is a dielectric-dependent global hybrid on r²SCAN, whose 21.2% of exact exchange is the inverse of r²SCAN's optical permittivity. Each relaxed cell was searched for lower electronic states. A strained one starts from the unstrained structure and magnetic order, so another form may come lower under strain. Dipoles come from the stress less the perfect supercell's, averaged over the defect's own symmetry. Charged formation energies have Kumagai and Oba's correction, with r²SCAN's static permittivity and its slope in the strain. Their dipoles take the band edge's own slope, in place of the program's estimated offset.", "known_error": "Against measurements, and as a share of their mean size, HSE06 missed the volumes of 12 dopants in Si, Ge, GaAs and diamond by 20% on average, the pressure shifts of 16 levels in Si, Ge, GaAs and InP by 19%, and the traceless dipoles of 6 defects in Si and diamond by 26%, with every clear sign right. Most of those levels' shifts are largely the band's own. No other host was checked, and so no oxide or nitride.", "definitions": "Strain and stress are positive in tension. The conventional cell's a lies along x and its b in the plane of x and y, and tensors are listed as xx, yy, zz, yz, xz and xy. The elastic dipole is minus the formation energy's slope in the strain, with the atoms' chemical potentials fixed. The relaxation volume is that energy's slope in the pressure, where 1 Å³ is 6.24 meV/GPa. It's the crystal's change of volume at a fixed number of sites. An atom's listed neighbours are only its nearest, and may leave out bonds that are over about a tenth longer. A charged defect's values depend on where its electrons go, and have the Fermi level tied to the valence band's top unless they name the conduction band. Where a strain splits either edge, dipoles and slopes take its mean, while the series takes the highest valence state and the lowest conduction one. Under biaxial strain the crystal is a film on the named plane with a free face, and under uniaxial stress a bar along the named direction with free sides, both by linear elasticity. The values hold only for the printed form and its copies under the host's symmetry. Any form on an unlike site or along an unlike bond wasn't strained, though it can lie close in energy and have slopes of the other sign.", "notes": ["At the charge +2: In the search this pair lay above its separated parts at every Fermi level, so it isn't bound, and would last only while they can't move.", "At a biaxial strain of -2% in HSE06, the charge 0 may have changed its form, as an atom moved 0.34 Å."], "host_crystal": {"space_group": "Pca2_1", "a_b_c_Å": {"HSE06": [5.245, 5.034, 5.061], "DD-r²SCAN": [5.226, 5.017, 5.043], "r²SCAN": [5.246, 5.03, 5.059]}, "volume_per_atom_Å3": {"HSE06": 11.14, "DD-r²SCAN": 11.02, "r²SCAN": 11.12}, "bulk_modulus_GPa": {"HSE06": 222, "DD-r²SCAN": 235, "r²SCAN": 223}, "elastic_constants_in_HSE06_GPa": {"C11": 384, "C12": 146, "C13": 108, "C22": 425, "C23": 134, "C33": 416, "C44": 100, "C55": 93, "C66": 137}, "band_gap_eV": {"HSE06": 6.09, "DD-r²SCAN": 6.9, "r²SCAN": 4.94}, "gap_under_pressure_meV_per_GPa": {"HSE06": 8.8, "DD-r²SCAN": 11.3, "r²SCAN": 11.1}, "dipole_to_add_per_unit_charge_for_the_conduction_band_in_HSE06_eV": [-0.1, 2.9, 3.4, 0.0, 0.0, 0.0]}, "states": [{"charge": 2, "net_spin_μB": 0, "structure_in_HSE06": {"point_group_within_0.1_Å": "1", "in_words": "One F has 1 Hf at 2.13 Å, 2 Hf at 2.29 to 2.31 Å and 1 O at 2.47 Å, and lies on a site of O, which in the perfect crystal has 3 neighbours at a mean 2.10 Å. One H lies between the sites, with 1 O at 0.97 Å.", "nearest_atoms_Å": ["H 1.02 -0.32 -1.05", "F -1.01 0.32 1.05", "O 0.30 0.24 -1.38", "Hf -1.90 2.10 1.80", "Hf 0.87 -0.75 1.81", "Hf -1.61 -0.82 -0.86", "O -0.26 -1.96 0.46"]}, "Bader_charges_and_volumes_in_HSE06": "F -0.82 e and 11.1 Å³; H +0.59 e and 1.6 Å³; the perfect host's Hf +2.78 e and 9.7 Å³; the perfect host's O -1.39 e and 11.9 Å³", "elastic_dipole_eV": {"HSE06": [7.0, 1.0, 4.4, 3.6, 0.7, 0.4], "DD-r²SCAN": [6.5, 0.4, 3.9, 3.8, 0.7, 0.4], "r²SCAN": [6.4, 0.8, 4.0, 3.6, 0.7, 0.4]}, "relaxation_volume_Å3": {"HSE06": 3.2, "DD-r²SCAN": 2.6, "r²SCAN": 2.8}, "relaxation_volume_with_the_Fermi_level_at_the_conduction_band_Å3": {"HSE06": 6.0, "DD-r²SCAN": 6.2, "r²SCAN": 6.4}, "slopes_of_the_formation_energy": {"meV_per_%_of_biaxial_strain": {"(0 0 1)": {"HSE06": -54, "DD-r²SCAN": -45, "r²SCAN": -49}}, "meV_per_%_of_strain_under_uniaxial_stress": {"[1 0 0]": {"HSE06": -60, "DD-r²SCAN": -57, "r²SCAN": -55}}}}, {"charge": 0, "net_spin_μB": 0, "structure_in_HSE06": {"point_group_within_0.1_Å": "1", "in_words": "One F has 1 H at 2.05 Å, 2 Hf at 2.13 to 2.14 Å and 2 O at 2.47 Å, and lies 0.60 Å from a site of O, which in the perfect crystal has 3 neighbours at a mean 2.10 Å. One H lies between the sites, with 2 Hf at 1.97 to 2.05 Å, 1 F at 2.05 Å and 2 O at 2.19 to 2.25 Å.", "nearest_atoms_Å": ["F -0.15 0.56 -0.84", "H 0.15 -0.56 0.84", "Hf 0.39 -0.81 2.78", "Hf -1.84 -0.84 0.47", "Hf 0.83 1.96 0.42", "Hf 0.46 -0.86 -2.33", "O -0.74 -2.38 1.67", "O -1.43 0.14 2.29", "O -0.82 2.93 -0.90", "O -1.31 0.18 -2.99"]}, "Bader_charges_and_volumes_in_HSE06": "F -0.83 e and 10.1 Å³; H -0.55 e and 5.8 Å³", "elastic_dipole_eV": {"HSE06": [1.4, 4.1, 6.5, 2.4, -2.7, 1.8], "DD-r²SCAN": [1.2, 3.6, 6.8, 2.9, -2.8, 1.6], "r²SCAN": [1.2, 3.8, 6.7, 2.7, -2.6, 1.6]}, "relaxation_volume_Å3": {"HSE06": 2.8, "DD-r²SCAN": 2.7, "r²SCAN": 2.8}, "slopes_of_the_formation_energy": {"meV_per_%_of_biaxial_strain": {"(0 0 1)": {"HSE06": -17, "DD-r²SCAN": -8, "r²SCAN": -10}}, "meV_per_%_of_strain_under_uniaxial_stress": {"[1 0 0]": {"HSE06": 8, "DD-r²SCAN": 11, "r²SCAN": 11}}}}, {"charge": -2, "net_spin_μB": 0, "structure_in_HSE06": {"point_group_within_0.1_Å": "1", "in_words": "One F has 1 H at 2.18 Å, 3 Hf at 2.20 to 2.30 Å and 4 O at 2.52 to 2.58 Å, and lies 0.34 Å from a site of O, which in the perfect crystal has 3 neighbours at a mean 2.10 Å. One H lies between the sites, with 2 Hf at 1.92 to 2.02 Å, 2 O at 2.11 to 2.23 Å, 1 F at 2.18 Å and 1 Hf at 2.23 Å. One O has 2 Hf at 2.06 Å, 1 H at 2.23 Å, 1 Hf at 2.24 Å and 1 Hf at 2.61 Å, and lies 0.77 Å from a site of O, which in the perfect crystal has 3 neighbours at a mean 2.10 Å. The host's other largest moves are O by 0.55 Å, Hf by 0.45 Å, Hf by 0.39 Å and O by 0.34 Å.", "nearest_atoms_Å": ["F -0.89 -0.09 -1.68", "O 0.47 0.71 1.72", "H 0.45 -0.65 -0.04", "Hf 0.45 1.23 -0.46", "Hf -0.17 -1.25 1.78", "Hf 2.42 1.38 1.80", "O 1.43 -2.41 0.57", "Hf -0.10 -1.30 -3.34", "Hf 2.60 -1.03 -0.53", "Hf -2.56 -1.34 -0.72", "O 1.64 0.15 -1.90", "O -3.36 0.36 -1.48", "O -1.46 -2.53 -2.02", "O -1.92 -0.31 -4.03", "Hf 0.18 1.37 4.23", "O 3.25 -0.42 1.37"]}, "Bader_charges_and_volumes_in_HSE06": "F -0.83 e and 10.5 Å³; H -0.57 e and 5.5 Å³; O -1.37 e and 10.7 Å³", "elastic_dipole_eV": {"HSE06": [3.0, 11.4, 16.1, -3.6, 4.2, -0.5], "DD-r²SCAN": [3.0, 11.7, 16.5, -4.0, 4.1, -0.6], "r²SCAN": [3.1, 11.5, 16.3, -3.5, 4.2, -0.5]}, "relaxation_volume_Å3": {"HSE06": 7.2, "DD-r²SCAN": 7.1, "r²SCAN": 7.3}, "relaxation_volume_with_the_Fermi_level_at_the_conduction_band_Å3": {"HSE06": 4.4, "DD-r²SCAN": 3.4, "r²SCAN": 3.8}, "slopes_of_the_formation_energy": {"meV_per_%_of_biaxial_strain": {"(0 0 1)": {"HSE06": -49, "DD-r²SCAN": -48, "r²SCAN": -48}}, "meV_per_%_of_strain_under_uniaxial_stress": {"[1 0 0]": {"HSE06": 30, "DD-r²SCAN": 35, "r²SCAN": 32}}}}], "levels": [{"transition": "(+2/0)", "above_the_valence_band_eV": {"HSE06": 3.82, "DD-r²SCAN": 4.21, "r²SCAN": 2.99}, "growth_of_its_distance_from_the_valence_band_meV_per_GPa": {"HSE06": -1, "DD-r²SCAN": 0, "r²SCAN": 0}, "growth_of_its_distance_from_the_conduction_band_meV_per_GPa": {"HSE06": 10, "DD-r²SCAN": 11, "r²SCAN": 11}}, {"transition": "(0/-2)", "above_the_valence_band_eV": {"HSE06": 5.35, "DD-r²SCAN": 5.84, "r²SCAN": 4.53}, "growth_of_its_distance_from_the_valence_band_meV_per_GPa": {"HSE06": 13, "DD-r²SCAN": 14, "r²SCAN": 14}, "growth_of_its_distance_from_the_conduction_band_meV_per_GPa": {"HSE06": -5, "DD-r²SCAN": -2, "r²SCAN": -3}}], "agreement_of_the_methods": "Each of the defect's volumes and slopes has 3 methods. Of the 14 that aren't close to zero, they agree on every sign, and their range is a median 13% of the largest size. They agree on the order of the charges' volumes.", "series_in_HSE06": {"hydrostatic_pressure": {"volume_change_%": [-1.5, 0.0, 1.5], "pressure_GPa": [3.48, 0.0, -3.15], "band_gap_eV": [6.121, 6.085, 6.062], "charge_+2": {"change_in_formation_energy_meV": [59, 0, -72], "the_same_at_the_conduction_band_meV": [130, 0, -119], "mean_distance_from_F_to_its_3_nearest_Hf_Å": [2.231, 2.244, 2.257], "mean_distance_from_H_to_its_1_nearest_O_Å": [0.968, 0.968, 0.968]}, "charge_0": {"change_in_formation_energy_meV": [59, 0, -59], "mean_distance_from_F_to_its_1_nearest_H_Å": [2.028, 2.047, 2.07], "mean_distance_from_H_to_its_2_nearest_Hf_Å": [2.002, 2.009, 2.017]}, "charge_-2": {"change_in_formation_energy_meV": [144, 0, -140], "mean_distance_from_F_to_its_1_nearest_H_Å": [2.164, 2.184, 2.207], "mean_distance_from_H_to_its_2_nearest_Hf_Å": [1.961, 1.97, 1.979]}, "(+2/0)_above_the_valence_band_eV": [3.826], "(0/-2)_above_the_valence_band_eV": [5.396, 5.353, 5.312]}, "biaxial_strain_on_(0 0 1)": {"strain_%": [-2.0, -1.0, 0.0, 1.0, 2.0], "stress_GPa": [-10.51, -5.04, 0.0, 4.52, 8.34], "volume_change_per_unit_strain": 1.42, "band_gap_eV": [6.093, 6.098, 6.085, 6.081, 6.102], "rise_of_the_valence_top_beyond_its_mean_slope_meV": [17, -2, 0, -3, -18], "charge_+2": {"change_in_formation_energy_meV": [140, 49, 0, -59, -139], "the_same_at_the_conduction_band_meV": [156, 74, 0, -68, -105], "mean_distance_from_F_to_its_3_nearest_Hf_Å": [2.22, 2.231, 2.244, 2.257, 2.271], "mean_distance_from_H_to_its_1_nearest_O_Å": [0.969, 0.968, 0.968, 0.968, 0.968]}, "charge_0": {"change_in_formation_energy_meV": [-33, 0, 0, -24, -56], "mean_distance_from_F_to_its_1_nearest_H_Å": [2.051, 2.054, 2.047, 2.053, 2.064], "mean_distance_from_H_to_its_2_nearest_Hf_Å": [2.078, 2.056, 2.009, 2.006, 2.008]}, "charge_-2": {"change_in_formation_energy_meV": [-3, 34, 0, -52, -113], "mean_distance_from_F_to_its_1_nearest_H_Å": [2.149, 2.166, 2.184, 2.206, 2.239], "mean_distance_from_H_to_its_2_nearest_Hf_Å": [1.971, 1.97, 1.97, 1.972, 1.978]}, "(0/-2)_above_the_valence_band_eV": [5.368, 5.37, 5.353, 5.339, 5.324]}, "uniaxial_stress_along_[1 0 0]": {"strain_%": [-1.0, 0.0, 1.0], "stress_GPa": [-3.36, 0.0, 3.11], "volume_change_per_unit_strain": 0.54, "band_gap_eV": [6.071, 6.085, 6.102], "charge_+2": {"change_in_formation_energy_meV": [60, 0, -60], "the_same_at_the_conduction_band_meV": [31, 0, -27], "mean_distance_from_F_to_its_3_nearest_Hf_Å": [2.239, 2.244, 2.248], "mean_distance_from_H_to_its_1_nearest_O_Å": [0.968, 0.968, 0.968]}, "charge_0": {"change_in_formation_energy_meV": [-10, 0, 7], "mean_distance_from_F_to_its_1_nearest_H_Å": [2.047, 2.047, 2.05], "mean_distance_from_H_to_its_2_nearest_Hf_Å": [2.001, 2.009, 2.019]}, "charge_-2": {"change_in_formation_energy_meV": [-41, 0, 25], "mean_distance_from_F_to_its_1_nearest_H_Å": [2.184, 2.184, 2.18], "mean_distance_from_H_to_its_2_nearest_Hf_Å": [1.977, 1.97, 1.96]}, "(0/-2)_above_the_valence_band_eV": [5.337, 5.353, 5.362]}}, "run_times": ["HSE06 relaxation and search for lower states of the perfect supercell, in the DFT code (144 atoms): 43 s on one H200.", "HSE06 relaxation and search for lower states, in the DFT code, 3 runs (145 atoms): 40 to 45 s each on one H200.", "HSE06 relaxations and searches for lower states under strain of the perfect supercell, in the DFT code, 3 runs (144 atoms): 71 to 142 s each on one H200.", "HSE06 relaxations and searches for lower states under strain, in the DFT code, 3 runs (145 atoms): 267 to 333 s each on one H200.", "DD-r²SCAN relaxation and search for lower states of the perfect supercell, in the DFT code (144 atoms): 57 s on one H100.", "DD-r²SCAN relaxation and search for lower states, in the DFT code (145 atoms): 61 s on one H100.", "DD-r²SCAN relaxation and search for lower states, in the DFT code, 2 runs (145 atoms): 53 to 60 s each on one H200.", "r²SCAN relaxation and search for lower states of the perfect supercell, in the DFT code (144 atoms): 171 s on 16 vCPUs (AMD EPYC).", "r²SCAN relaxation and search for lower states, in the DFT code, 3 runs (145 atoms): 131 to 300 s each on 16 vCPUs (AMD EPYC)."]}